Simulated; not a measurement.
{"material": "amorphous Si₇₄Y₁₈Al₈ oxynitride with 8% N", "family": "silicate, aluminate and oxynitride glasses", "design": {"Al": 8, "Mg": 0, "Sr": 0, "La": 0, "Y": 18, "Sc": 0, "Ta": 0, "Ti": 0, "nitrogen": 8}, "nominal_atomic_percent": {"Si": 26.45, "Y": 6.43, "Al": 2.86, "O": 59.12, "N": 5.14}, "method": "One small cell of this glass, which a learned potential quenched from the melt. r²SCAN in the DFT code relaxed the atoms without spin, in a cell whose volume the potential had set, and HSE06 was run on the result. A gap lies between a cell's highest filled and lowest empty levels at Γ, so tail and defect states count. The formation energy is from the elements' crystals and O₂ and N₂ molecules, with no correction. The quench is many orders of magnitude faster than any real melt's, and the glass has no hydrogen or pores, so a deposited film may be denser or lighter. This composition may crystallise, unmix or lose nitrogen when it is really melted.", "check_against_measurements": "None of these values has been checked against measurements.", "atoms_in_the_cell": {"Al": 2, "N": 4, "O": 47, "Si": 22, "Y": 4}, "shows_crystalline_order": false, "formation_energy_ev_per_atom": -2.846, "r2scan_gap_ev": 4.157, "hse06_gap_ev": 5.086, "relaxation": {"converged": true, "steps": 7, "energy_change_ev": -0.15, "largest_force_left_ev_per_angstrom": 0.051}, "structure_from_the_learned_potential": {"cubic_cell_side_angstrom": 10.351, "positions_angstrom": {"Al": [[5.028, 2.735, 9.603], [9.553, 0.69, 8.932]], "N": [[6.511, 3.459, 0.094], [2.02, 9.276, 3.274], [7.261, 0.779, 1.448], [0.828, 5.494, 9.668]], "O": [[6.142, 1.225, 9.513], [2.047, 5.529, 5.579], [2.098, 3.63, 7.455], [7.616, 9.177, 3.257], [6.679, 6.67, 4.404], [7.597, 5.878, 1.176], [8.505, 8.208, 5.507], [9.291, 2.923, 5.806], [6.637, 8.391, 9.141], [1.617, 1.925, 1.984], [3.407, 10.096, 9.051], [0.855, 1.04, 5.929], [1.559, 8.104, 9.308], [4.179, 8.206, 4.706], [7.108, 6.732, 7.082], [3.909, 1.901, 0.448], [3.785, 4.453, 9.683], [6.925, 3.72, 6.811], [4.203, 0.314, 3.876], [9.877, 9.882, 2.122], [2.688, 5.88, 8.021], [4.022, 10.176, 6.372], [9.157, 4.546, 7.99], [0.975, 0.413, 8.78], [1.838, 9.869, 0.778], [5.427, 2.008, 5.486], [2.909, 6.574, 0.674], [4.427, 4.417, 6.108], [9.137, 9.473, 9.455], [4.798, 7.766, 7.397], [4.662, 8.731, 2.13], [5.177, 5.53, 1.336], [8.881, 6.892, 9.302], [2.342, 8.068, 6.543], [4.624, 2.571, 7.873], [0.645, 7.601, 1.365], [2.941, 4.081, 1.679], [8.635, 5.399, 5.566], [8.905, 0.457, 4.795], [8.852, 1.933, 9.904], [6.424, 9.932, 5.407], [1.812, 3.034, 9.787], [8.933, 0.858, 7.353], [6.005, 5.911, 9.27], [2.674, 2.777, 5.176], [7.864, 8.479, 1.009], [0.236, 6.617, 7.265]], "Si": [[8.248, 9.876, 1.876], [5.103, 0.469, 5.255], [9.906, 5.874, 8.558], [3.877, 8.485, 6.295], [7.354, 1.906, 0.157], [8.187, 8.266, 9.749], [9.602, 1.329, 6.003], [1.421, 6.921, 0.09], [6.064, 7.14, 8.21], [5.419, 3.213, 6.585], [3.698, 5.194, 0.818], [8.494, 4.123, 6.559], [2.806, 4.148, 5.997], [1.922, 9.661, 9.541], [1.794, 6.564, 6.847], [2.494, 2.679, 0.897], [0.978, 9.111, 1.96], [7.724, 6.748, 5.596], [3.681, 9.087, 3.393], [2.167, 4.508, 8.924], [6.518, 5.117, 0.301], [7.9, 9.544, 4.822]], "Y": [[6.462, 7.23, 2.438], [4.985, 10.19, 0.323], [1.866, 1.191, 3.925], [2.531, 1.394, 7.497]]}}, "structure_relaxed_by_dft": {"cubic_cell_side_angstrom": 10.351, "positions_angstrom": {"Al": [[5.037, 2.745, 9.61], [9.523, 0.667, 8.941]], "N": [[6.524, 3.455, 0.088], [2.02, 9.313, 3.261], [7.228, 0.746, 1.393], [0.85, 5.472, 9.675]], "O": [[6.121, 1.233, 9.505], [2.095, 5.563, 5.578], [2.114, 3.67, 7.428], [7.616, 9.175, 3.265], [6.67, 6.649, 4.397], [7.597, 5.874, 1.137], [8.486, 8.194, 5.509], [9.272, 2.902, 5.834], [6.694, 8.353, 9.129], [1.608, 1.922, 1.962], [3.378, 10.112, 9.05], [0.841, 1.083, 5.947], [1.54, 8.096, 9.301], [4.179, 8.22, 4.717], [7.107, 6.685, 7.07], [3.923, 1.927, 0.48], [3.778, 4.467, 9.693], [6.928, 3.713, 6.839], [4.202, 0.326, 3.888], [9.87, 9.894, 2.125], [2.719, 5.91, 8.036], [4.024, 10.187, 6.38], [9.152, 4.529, 7.995], [0.95, 0.398, 8.749], [1.817, 9.871, 0.757], [5.446, 2.009, 5.509], [2.901, 6.605, 0.683], [4.456, 4.432, 6.107], [9.16, 9.452, 9.509], [4.816, 7.776, 7.403], [4.658, 8.735, 2.144], [5.172, 5.527, 1.327], [8.908, 6.871, 9.301], [2.348, 8.079, 6.557], [4.611, 2.594, 7.884], [0.629, 7.614, 1.352], [2.882, 4.1, 1.66], [8.635, 5.385, 5.549], [8.914, 0.445, 4.809], [8.836, 1.932, 9.883], [6.434, 9.936, 5.407], [1.856, 2.989, 9.727], [8.896, 0.81, 7.36], [5.979, 5.889, 9.245], [2.695, 2.802, 5.151], [7.867, 8.451, 1.034], [0.252, 6.569, 7.261]], "Si": [[8.235, 9.873, 1.879], [5.108, 0.478, 5.263], [9.921, 5.84, 8.57], [3.884, 8.495, 6.304], [7.348, 1.901, 0.134], [8.214, 8.239, 9.789], [9.582, 1.311, 6.037], [1.408, 6.919, 0.09], [6.086, 7.126, 8.204], [5.422, 3.221, 6.601], [3.682, 5.214, 0.825], [8.491, 4.122, 6.557], [2.84, 4.172, 5.965], [1.898, 9.657, 9.522], [1.818, 6.571, 6.867], [2.478, 2.682, 0.886], [0.969, 9.12, 1.947], [7.72, 6.729, 5.577], [3.677, 9.1, 3.401], [2.211, 4.516, 8.908], [6.513, 5.105, 0.29], [7.905, 9.536, 4.823]], "Y": [[6.473, 7.202, 2.424], [4.988, 10.251, 0.383], [1.848, 1.227, 3.912], [2.492, 1.437, 7.535]]}}, "run_times": ["a learned potential's quench at 7 K/ps in LAMMPS, 4 melts to a run, 4 runs (400 atoms): 3,983 to 4,786 s each on 4 vCPUs (AMD EPYC).", "a learned potential's quench of 6 small cells in LAMMPS (81 atoms): 250 s on 4 vCPUs (AMD EPYC).", "r²SCAN relaxation, 6 runs (79 to 81 atoms): 16 to 44 s each on 16 vCPUs (AMD EPYC, Intel Xeon).", "r²SCAN single point, 6 runs (79 to 81 atoms): 6 to 14 s each on 16 vCPUs (AMD EPYC, Intel Xeon).", "HSE06 single point, 6 runs (79 to 81 atoms): 11 to 24 s each on 16 vCPUs (AMD EPYC, Intel Xeon)."]}